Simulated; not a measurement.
{"formula": "Ti4Mn3Au", "space_group": "P4/mmm", "property": "orbital make-up of the electronic states", "method": {"name": "r²SCAN, with Löwdin's projections of the states", "program": "our DFT code", "known_error": "In our tests on 61 crystals, our DFT code and VASP agreed within 0.05 eV on a centre and 1 point on a share nine times in ten, but another choice of orbitals often changes a share by 10 to 60% of itself, and typically moves a centre by 0.1 eV, or by 0.3 for an early metal's d and 0.7 for a metal's p."}, "notes": ["Our DFT code projects the states on free atoms' orbitals, made orthogonal by Löwdin's method, and our own script averages over energy, so counts and shares are approximate.", "A shell's centre is the mean energy of the middle 80% of its filled states, over all its element's atoms, and its marks are the means around their 10% and 90% points. Its count includes its share of the bonds, so a formally empty shell has one too.", "Energies are from the Fermi level, and states are counted down to −12 eV, or −17 for Ti 3d. A shell may have gaps between its marks, so its centre is a mean and needn't be a level. Weight in a distant band can pull a mark far out, and the centre too.", "Densities of states are of both spins, and are converged to about 5%, except beside narrow peaks and in dips. Those at the Fermi level are averaged over about 0.1 eV, so beside a steep edge they take in its tail.", "The rest of the states lies in shells that aren't named, such as most elements' outer s, or in no orbital, as between the atoms. Most metals' empty p shells aren't projected on, so their neighbours' counts and shares take in part of that weight.", "These states are calculated without spin–orbit coupling, which would split Au 5d.", "The remaining notes are on the crystal's structure and ground state.", "r²SCAN can give a metal moments that are too large, or that the real one lacks, and can choose the wrong order."], "structure": {"cell": {"a": 3.021, "c": 12.671}, "sites": [["Ti", "2g", 0, 0, 0.1282], ["Ti", "2g", 0, 0, 0.3523], ["Mn", "1c", 0.5, 0.5, 0], ["Mn", "2h", 0.5, 0.5, 0.2444], ["Au", "1d", 0.5, 0.5, 0.5]], "relaxed_in": "r²SCAN", "starting_structure": "a guess, made by putting other elements into another crystal's structure, and relaxing or resizing it with learned potentials"}, "values": {"filled_shells": {"Ti 3d": {"electrons_per_atom": 2.9, "centre_eV": -1.88, "lower_mark_eV": -4.0, "upper_mark_eV": -0.5}, "Mn 3d": {"electrons_per_atom": 5.9, "centre_eV": -1.84, "lower_mark_eV": -3.1, "upper_mark_eV": -0.7}, "Au 5d": {"electrons_per_atom": 9.6, "centre_eV": -5.49, "lower_mark_eV": -6.5, "upper_mark_eV": -3.7}}, "states_at_the_fermi_level_per_eV_per_atom": 0.62, "mean_states_per_eV_per_atom_in_ranges_from_the_fermi_level": {"−1.5 to 0 eV": 1.11, "−0.3 to 0 eV": 0.75, "0 to 0.3 eV": 0.7, "0 to 1.5 eV": 0.93}, "shares_at_the_fermi_level_percent": {"Ti 3d": 45, "Mn 3d": 32, "Au 5d": 3, "the rest": 21}, "states_at_the_fermi_level_per_eV_per_atom_of_its_element": {"Ti 3d": 0.56, "Mn 3d": 0.52, "Au 5d": 0.14}}, "ground_state": {"method": "r²SCAN", "program": "our DFT code", "energy_above_hull_meV_per_atom": 38, "magnetic_order": "ferrimagnetic"}, "notes_on_the_results": {"notes": ["Within 1.5 eV of the Fermi level the density of states, per eV and atom and averaged over about 0.1 eV, is highest (1.80) at the lower end of that range. Within 1.5 eV of the Fermi level it is lowest (0.62) at the Fermi level."]}, "run_times": {"this_property": ["Our DFT code, r²SCAN single point with density of states (8 atoms, 432 k-points, 2,904-point k-mesh for the density of states, spin-polarised): 43 s on 16 vCPUs (AMD EPYC)."]}}